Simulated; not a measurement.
{"formula": "ZnAl4O7", "space_group": "C2/c", "property": "band gap", "method": {"name": "HSE06, without phonons or spin–orbit coupling, but for the values that name the coupling", "program": "dft"}, "values": {"band_gap_eV": 5.85, "gap_type": "direct", "valence_top_at": "Γ", "conduction_bottom_at": "Γ", "least_direct_gap_eV": 5.85, "band_gap_with_spin_orbit_eV": 5.84}, "structure": {"cell": {"a": 12.597, "b": 8.923, "c": 5.134, "beta": 109.3}, "sites": [["Zn", "4e", 0, 0.18, 0.25], ["Al", "8f", 0.1127, 0.4368, 0.6646], ["Al", "8f", 0.1564, 0.087, 0.8236], ["O", "4e", 0, 0.4706, 0.25], ["O", "8f", 0.108, 0.2434, 0.61], ["O", "8f", 0.1091, 0.0705, 0.1068], ["O", "8f", 0.1957, 0.4419, 0.0324]], "relaxed_in": "r²SCAN", "starting_structure": "a guess, made by putting other elements into another crystal's structure, and relaxing or resizing it with learned potentials"}, "ground_state": {"method": "r²SCAN", "program": "dft", "energy_above_hull_meV_per_atom": 88, "band_gap_eV": 4.7, "magnetic_order": "none"}, "notes_on_the_results": {"notes": ["The gap with spin–orbit coupling is HSE06's, less the 0.01 eV that the coupling takes from the gap in r²SCAN on this structure."], "on_the_method": {"known_error": "In our tests on crystals other than halides to which it gave 4 to 6 eV, HSE06 missed 14 measured band gaps by 0.4 eV on average, nearly always too narrow, and 28 edges of absorption by as much, either way."}}, "run_times": {"this_property": ["HSE06 single point with band energies (24 atoms, 30 k-points, bands at 2 k-points): 23 s on 16 vCPUs (AMD EPYC).", "r²SCAN+SOC single point with band energies (24 atoms, 36 k-points, with a search for the band edges over many further k-points): 16 s on 16 vCPUs (AMD EPYC).", "Together these used 10 vCPU-minutes.", "Of these, the runs added for a study of the band edges with spin–orbit coupling (methods run: r²SCAN+SOC) used 4.3 vCPU-minutes.", "A calculation may also rest on runs that weren't added for it."]}}